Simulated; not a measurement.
{"formula": "Ca2TiO4", "space_group": "P2_1/c", "property": "band gap", "method": {"name": "HSE06, without phonons or spin–orbit coupling, but for the values that name the coupling", "program": "dft"}, "notes": ["HSE06's band edges were sought on its k-mesh, at points where the ground state's bands lie at or near their edges, and where its own levels pointed to a narrower gap. So a place that symmetry doesn't fix is usually taken from those bands, and is only rough.", "Coordinates of k are in the reciprocal axes of the conventional cell."], "caution": "The crystal's structure or ground state is in some doubt; see the notes after the results.", "structure": {"cell": {"a": 5.756, "b": 6.976, "c": 10.414, "beta": 115.22}, "sites": [["Ca", "4e", -0.0027, 0.0049, 0.2922], ["Ca", "4e", 0.27, 0.1532, 0.061], ["Ti", "4e", 0.3678, 0.718, 0.0821], ["O", "4e", 0.1402, 0.6552, 0.6331], ["O", "4e", 0.2589, 0.0232, 0.5431], ["O", "4e", 0.2949, 0.2375, 0.2881], ["O", "4e", 0.3093, 0.6528, 0.4198]], "relaxed_in": "r²SCAN", "starting_structure": "a guess, made by putting other elements into another crystal's structure, and relaxing or resizing it with learned potentials"}, "values": {"band_gap_eV": 5.96, "gap_type": "indirect", "valence_top_at": "Γ", "conduction_bottom_at": "near k = (0.17, 0, 0.33)", "least_direct_gap_eV": 6.02, "least_direct_gap_at": "near k = (0.05, 0, 0.35)", "band_gap_with_spin_orbit_eV": 5.96}, "ground_state": {"method": "r²SCAN", "program": "dft", "energy_above_hull_meV_per_atom": 54, "band_gap_eV": 4.75, "magnetic_order": "none"}, "notes_on_the_results": {"notes": ["Spin–orbit coupling doesn't change the gap in r²SCAN on this structure, and so is taken not to change HSE06's.", "The remaining notes are on the crystal's structure and ground state.", "The crystal lies 54 meV per atom above another structure of this formula, one built by analogy with a form of Ca₂GeO₄, in space group Pnma."], "on_the_method": {"known_error": "In our tests on 35 oxides of early transition metals to which it gave over 4 eV, HSE06's gap was always wider than the measured one, mostly an edge of absorption, by 1.0 eV on average."}}, "run_times": {"this_property": ["HSE06 single point with band energies (28 atoms, 18 k-points, bands at 9 k-points): 27 s on 16 vCPUs (AMD EPYC).", "r²SCAN+SOC single point with band energies (28 atoms, 24 k-points, with a search for the band edges over many further k-points): 28 s on 16 vCPUs (AMD EPYC).", "Together these used 15 vCPU-minutes.", "Of these, the runs added for a study of the band edges with spin–orbit coupling (methods run: r²SCAN+SOC) used 7.5 vCPU-minutes.", "A calculation may also rest on runs that weren't added for it."]}}